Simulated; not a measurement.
{"material": "amorphous Si₉₂Y₈ oxynitride with 10% N", "family": "silicate, aluminate and oxynitride glasses", "design": {"Al": 0, "Mg": 0, "Sr": 0, "La": 0, "Y": 8, "Sc": 0, "Ta": 0, "Ti": 0, "nitrogen": 10}, "nominal_atomic_percent": {"Si": 32.09, "Y": 2.79, "O": 58.6, "N": 6.51}, "method": "One small cell of this glass, which a learned potential quenched from the melt. r²SCAN in the DFT code relaxed the atoms without spin, in a cell whose volume the potential had set, and HSE06 was run on the result. A gap lies between a cell's highest filled and lowest empty levels at Γ, so tail and defect states count. The formation energy is from the elements' crystals and O₂ and N₂ molecules, with no correction. The quench is many orders of magnitude faster than any real melt's, and the glass has no hydrogen or pores, so a deposited film may be denser or lighter. This composition may crystallise, unmix or lose nitrogen when it is really melted.", "check_against_measurements": "None of these values has been checked against measurements.", "atoms_in_the_cell": {"N": 5, "O": 47, "Si": 25, "Y": 3}, "shows_crystalline_order": false, "formation_energy_ev_per_atom": -2.767, "r2scan_gap_ev": 4.149, "hse06_gap_ev": 5.087, "relaxation": {"converged": true, "steps": 11, "energy_change_ev": -0.148, "largest_force_left_ev_per_angstrom": 0.043}, "structure_from_the_learned_potential": {"cubic_cell_side_angstrom": 10.46, "positions_angstrom": {"N": [[7.729, 10.151, 3.968], [2.129, 8.221, 2.657], [2.902, 2.858, 8.002], [5.725, 2.822, 7.74], [6.7, 7.214, 6.959]], "O": [[5.129, 4.452, 3.174], [7.663, 8.615, 1.459], [4.494, 9.566, 2.787], [8.95, 4.853, 3.112], [4.311, 3.475, 5.529], [8.926, 3.226, 0.868], [1.465, 4.074, 10.112], [6.937, 3.91, 9.953], [5.338, 5.473, 8.607], [3.164, 4.412, 1.537], [1.928, 7.849, 7.062], [8.797, 5.903, 5.629], [5.485, 10.137, 9.26], [3.786, 8.852, 0.41], [2.762, 5.791, 3.682], [8.763, 2.178, 3.155], [3.715, 1.16, 6.568], [1.718, 10.38, 6.613], [1.744, 7.452, 9.647], [7.297, 0.318, 7.366], [6.491, 4.894, 5.263], [9.933, 9.029, 2.735], [4.415, 6.849, 2.056], [1.09, 5.948, 1.601], [7.344, 1.359, 10.013], [7.573, 4.641, 7.534], [9.668, 2.345, 6.241], [1.451, 0.291, 3.043], [0.536, 4.108, 7.736], [6.355, 1.156, 2.214], [6.723, 7.341, 9.738], [0.816, 9.497, 0.627], [0.61, 3.49, 2.177], [9.518, 7.611, 10.269], [0.793, 1.502, 8.254], [4.077, 1.523, 3.479], [8.043, 9.472, 9.397], [0.263, 9.25, 8.553], [6.583, 2.399, 4.497], [4.195, 0.891, 0.795], [0.267, 6.601, 4.011], [2.68, 5.553, 8.19], [10.016, 8.867, 6.084], [8.968, 2.7, 8.689], [4.245, 7.689, 8.392], [8.199, 7.481, 3.786], [2.927, 0.153, 9.002]], "Si": [[7.339, 5.77, 6.355], [0.939, 9.465, 2.26], [8.337, 8.92, 2.929], [5.565, 3.766, 4.554], [4.242, 2.692, 6.985], [3.725, 8.341, 1.948], [7.421, 1.277, 3.435], [0.458, 8.423, 9.92], [10.286, 2.654, 7.681], [1.565, 4.423, 1.211], [0.812, 9.06, 7.043], [3.925, 5.369, 2.6], [1.954, 4.16, 8.548], [6.994, 0.16, 8.979], [9.175, 6.168, 4.073], [1.528, 6.649, 3.022], [6.276, 4.192, 8.513], [9.442, 3.446, 2.383], [4.785, 0.721, 2.298], [4.076, 10.247, 10.058], [2.357, 1.118, 7.793], [8.083, 2.777, 10.06], [5.771, 7.038, 8.405], [2.688, 7.156, 8.334], [7.972, 8.187, 10.367]], "Y": [[2.86, 0.224, 4.592], [7.6, 2.355, 6.564], [7.929, 9.004, 6.032]]}}, "structure_relaxed_by_dft": {"cubic_cell_side_angstrom": 10.46, "positions_angstrom": {"N": [[7.708, 10.115, 3.964], [2.099, 8.232, 2.626], [2.907, 2.842, 8.008], [5.75, 2.825, 7.759], [6.68, 7.194, 6.966]], "O": [[5.159, 4.555, 3.276], [7.637, 8.714, 1.401], [4.407, 9.625, 2.784], [8.974, 4.801, 3.138], [4.304, 3.445, 5.55], [8.963, 3.199, 0.868], [1.556, 4.052, 10.164], [6.946, 3.878, 9.993], [5.332, 5.449, 8.649], [3.195, 4.38, 1.644], [1.928, 7.869, 7.057], [8.764, 5.955, 5.608], [5.484, 10.176, 9.209], [3.814, 8.869, 0.4], [2.752, 5.84, 3.729], [8.757, 2.136, 3.146], [3.741, 1.129, 6.586], [1.693, 10.409, 6.58], [1.718, 7.467, 9.632], [7.311, 0.4, 7.323], [6.604, 4.675, 5.378], [9.91, 9.038, 2.699], [4.394, 6.872, 2.068], [1.112, 5.904, 1.639], [7.386, 1.31, 10.036], [7.61, 4.683, 7.622], [9.715, 2.368, 6.269], [1.429, 0.319, 2.989], [0.542, 4.091, 7.818], [6.353, 1.129, 2.18], [6.691, 7.343, 9.756], [0.81, 9.517, 0.596], [0.631, 3.441, 2.206], [9.491, 7.651, 10.271], [0.808, 1.488, 8.289], [4.075, 1.595, 3.425], [8.002, 9.43, 9.255], [0.217, 9.24, 8.515], [6.557, 2.323, 4.473], [4.198, 0.915, 0.75], [0.24, 6.628, 4.006], [2.673, 5.548, 8.191], [10.024, 8.864, 6.043], [8.952, 2.683, 8.682], [4.23, 7.672, 8.388], [8.175, 7.437, 3.669], [2.922, 0.133, 8.983]], "Si": [[7.355, 5.752, 6.399], [0.917, 9.487, 2.222], [8.318, 8.905, 2.891], [5.559, 3.711, 4.583], [4.264, 2.662, 7.014], [3.7, 8.358, 1.934], [7.403, 1.239, 3.412], [0.437, 8.445, 9.895], [10.302, 2.638, 7.727], [1.605, 4.388, 1.265], [0.807, 9.077, 7.018], [3.922, 5.403, 2.67], [1.976, 4.147, 8.581], [7.0, 0.195, 8.929], [9.158, 6.162, 4.046], [1.514, 6.661, 3.032], [6.287, 4.179, 8.556], [9.464, 3.407, 2.388], [4.765, 0.766, 2.254], [4.087, 10.258, 10.029], [2.361, 1.116, 7.782], [8.1, 2.754, 10.068], [5.747, 7.011, 8.423], [2.665, 7.151, 8.328], [7.948, 8.22, 10.327]], "Y": [[2.849, 0.27, 4.535], [7.647, 2.492, 6.507], [7.95, 9.044, 6.1]]}}, "run_times": ["a learned potential's quench at 7 K/ps in LAMMPS, 4 melts to a run, 4 runs (399 to 401 atoms): 4,694 to 5,577 s each on 4 vCPUs (AMD EPYC).", "a learned potential's quench of 6 small cells in LAMMPS (80 atoms): 321 s on 4 vCPUs (AMD EPYC).", "r²SCAN relaxation, 6 runs (78 to 83 atoms): 35 to 125 s each on 16 vCPUs (AMD EPYC, Intel Xeon).", "r²SCAN single point, 6 runs (78 to 83 atoms): 6 to 9 s each on 16 vCPUs (AMD EPYC, Intel Xeon).", "HSE06 single point, 6 runs (78 to 83 atoms): 10 to 57 s each on 16 vCPUs (AMD EPYC, Intel Xeon)."]}